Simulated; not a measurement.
{"formula": "Ba2Fe2Ge2N", "space_group": "C2/m", "property": "plasma frequency and Fermi velocity", "method": {"name": "r²SCAN", "program": "The DFT code and BoltzTraP2 26.3.1", "known_error": "In our tests on 28 metals, its plasma frequencies missed the measured ones by 13% in the median and were mostly too high, most of all in the magnets Fe and FeSn, at 1.7 and 2.6 times the measured."}, "notes": ["BoltzTraP2 interpolated the bands from 198 irreducible k-points. The sums over the Fermi surface are at 300 K, without spin–orbit coupling. The plasma frequency is Drude's, unscreened. All electrons are taken to have one mean free path λ, which isn't calculated. Correlations that make electrons heavier are left out.", "These are the figures of the magnetic order that is given, and can change much with that order.", "The remaining notes are on the crystal's structure and ground state.", "r²SCAN can give a metal moments that are too large, or that the real one lacks, and can choose the wrong order."], "values": {"plasma_frequency_eV": 1.79, "rms_fermi_velocity_1e5_m_per_s": 2.55, "resistivity_times_mean_free_path_1e-16_ohm_m2": 46.2, "lowest_plasma_frequency_eV": 1.05, "highest_plasma_frequency_eV": 2.45, "resistivity_times_mean_free_path_along_best_axis_1e-16_ohm_m2": 26.9, "resistivity_times_mean_free_path_along_worst_axis_1e-16_ohm_m2": 109}, "structure": {"cell": {"a": 11.762, "b": 4.239, "c": 7.626, "beta": 124.5}, "sites": [["Ba", "4i", 0.4481, 0, 0.6988], ["Fe", "4i", 0.1741, 0, 0.0688], ["Ge", "4i", 0.202, 0, 0.7776], ["N", "2a", 0, 0, 0]], "relaxed_in": "r²SCAN", "starting_structure": "a guess, made by putting other elements into a structure that a learned potential had relaxed, and scaling its cell"}, "ground_state": {"method": "r²SCAN", "program": "dft", "energy_above_hull_meV_per_atom": 7, "magnetic_order": "antiferromagnetic"}, "notes_on_the_results": {"notes": ["The plasma frequency is 2.45 eV along b, 1.58 at 2° from a and 1.05 at 2° from the normal to the ab plane, with a root mean square of 1.79. On their own k-mesh, these sums have 0.42 states per eV and atom at the Fermi level.", "The resistivity times λ is 26.9 × 10⁻¹⁶ Ω m² along b, 54.0 at 3° from a and 109 at 3° from the normal to the ab plane, with a harmonic mean of 46.2."]}, "run_times": {"this_property": ["r²SCAN single point with band energies, 3 runs (14 atoms, 320 k-points, spin-polarised): from 34 s (bands at 69 k-points) to 66 s (bands at 320 k-points) on 16 vCPUs (AMD EPYC), summing to 2.6 min.", "BoltzTraP2, band interpolation and Boltzmann transport, 2 runs (14 atoms, 12 bands): 3 s (198 irreducible k-points) and 4 s (69 irreducible k-points) on 4 vCPUs (AMD EPYC).", "Together these used 42 vCPU-minutes."]}}